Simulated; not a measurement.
{"formula": "Y3CuGa2Al3", "space_group": "P-62m", "property": "plasma frequency and Fermi velocity", "method": {"name": "r²SCAN", "program": "The DFT code and BoltzTraP2 26.3.1", "known_error": "In our tests on 28 metals, its plasma frequencies missed the measured ones by 13% in the median and were mostly too high, most of all in the magnets Fe and FeSn, at 1.7 and 2.6 times the measured."}, "notes": ["BoltzTraP2 interpolated the bands from 126 irreducible k-points. The sums over the Fermi surface are at 300 K, without spin–orbit coupling. The plasma frequency is Drude's, unscreened. All electrons are taken to have one mean free path λ, which isn't calculated. Correlations that make electrons heavier are left out."], "structure": {"cell": {"a": 6.952, "c": 4.249}, "sites": [["Y", "3f", 0.4105, 0, 0], ["Cu", "1a", 0, 0, 0], ["Ga", "2d", "1/3", "2/3", 0.5], ["Al", "3g", 0.7658, 0, 0.5]], "relaxed_in": "r²SCAN", "starting_structure": "a guess, made by putting other elements into another crystal's structure, and relaxing or resizing it with learned potentials"}, "values": {"plasma_frequency_eV": 3.3, "rms_fermi_velocity_1e5_m_per_s": 4.19, "resistivity_times_mean_free_path_1e-16_ohm_m2": 19.9, "lowest_plasma_frequency_eV": 2.79, "highest_plasma_frequency_eV": 3.52, "resistivity_times_mean_free_path_along_best_axis_1e-16_ohm_m2": 17.5, "resistivity_times_mean_free_path_along_worst_axis_1e-16_ohm_m2": 27.3}, "ground_state": {"method": "r²SCAN", "program": "dft", "energy_above_hull_meV_per_atom": 0, "magnetic_order": "none"}, "notes_on_the_results": {"notes": ["The plasma frequency is 3.52 eV in the ab plane and 2.79 along c, with a root mean square of 3.30. On their own k-mesh, these sums have 0.47 states per eV and atom at the Fermi level.", "The resistivity times λ is 17.5 × 10⁻¹⁶ Ω m² in the ab plane and 27.3 along c, with a harmonic mean of 19.9."]}, "run_times": {"this_property": ["r²SCAN single point with band energies (9 atoms, 324 k-points, bands at 48 k-points): 18 s on 4 vCPUs (AMD EPYC).", "r²SCAN single point with band energies, 2 runs (9 atoms, 324 k-points): 10 s (bands at 126 k-points) and 15 s (bands at 320 k-points) on 16 vCPUs (AMD EPYC).", "BoltzTraP2, band interpolation and Boltzmann transport, 2 runs (9 atoms, 6 bands): 4 s (126 irreducible k-points) and 5 s (48 irreducible k-points) on 4 vCPUs (AMD EPYC).", "Together these used 8.5 vCPU-minutes."]}}